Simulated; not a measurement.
{"series": "Core-level shifts of the host's atoms around a guest on a site of O next to a vacancy of Zr in monoclinic ZrO₂", "what_changes": "the guest and the charge, and with them at times the shape or the kind of site", "about": "These values are gathered from the members' own records, and the series may have further members that aren't given here. A pair of members is compared in the methods that have both. The methods disagree on it if two put it in opposite orders, each by more than any stated margin, and it's otherwise too close to tell if one is within that margin. Signs are counted likewise. A percentage is null where the mean size is within the margin. Agreement between methods doesn't show that they're right.", "quantities": [{"quantity": "the O 1s shift of any O that is bonded to H, or else of the defect's own O, or else of the one whose bonds it changes most, or if our count of bonds finds none, of the one within 5.5 Å that has the largest initial-state shift, against its own site in the perfect crystal (or, if it's on none, the mean of the sites), in eV", "methods_and_checks": ["Each is a ΔSCF shift in VASP, with a whole core hole, on r²SCAN's structure in a cell of 144 sites, and is positive for a higher binding energy. A small v is a vacancy. This method missed its lab check: r²SCAN's shifts of hosts' atoms were a mean 56% off those measured for the same bonds at surfaces, at interfaces and in films, mostly too large at charged defects and too small at neutral ones, and its shifts of guests were 89% off. That of Si–H in silicon had the wrong sign, and no metal's line was checked."], "members": [{"member": "Cl_O–v_Zr(-1)", "note": "The O is on or near a site of its own, 1.7 Å from the nearest part of the defect, and has 1 Cl at 1.67 Å and 2 Zr at 2.17 to 2.36 Å. The empty site of O is of kind 2 of 2, which has 3 Zr at 2.05 to 2.16 Å in the perfect crystal.", "r²SCAN": 2.06, "HSE06": 2.23, "PBEsol": 1.85}, {"member": "Cl_O–v_Zr(-3)", "note": "The O is on or near a site of its own, 2.2 Å from the nearest part of the defect, and has 2 Zr at 1.92 to 2.00 Å. The site of O that holds Cl is of kind 2 of 2, which has 3 Zr at 2.05 to 2.16 Å in the perfect crystal.", "r²SCAN": -1.31, "HSE06": -1.37, "PBEsol": -1.26}, {"member": "F_O–v_Zr(-3)", "note": "The O is on or near a site of its own, 2.5 Å from the nearest part of the defect, and has 3 Zr at 2.04 to 2.17 Å. The site of O that holds F is of kind 2 of 2, which has 3 Zr at 2.05 to 2.16 Å in the perfect crystal.", "r²SCAN": -1.22, "HSE06": -1.3, "PBEsol": -1.19}], "agreement": {"margin": 0.1, "all methods": {"on_each_member's_sign": {"agree": 3, "disagree": 0}, "on_each_pair's_order": {"agree": 2, "disagree": 0, "too_close_to_tell": 1}}, "HSE06 against r²SCAN": {"on_each_member's_sign": {"agree": 3, "disagree": 0}, "on_each_pair's_order": {"agree": 2, "disagree": 0, "too_close_to_tell": 1}, "mean_difference": 0.01, "mean_absolute_difference_as_percent_of_the_mean_size": 6.8, "mean_absolute_difference_in_changes_between_members_as_percent_of_their_mean_size": 7.4}, "PBEsol against r²SCAN": {"on_each_member's_sign": {"agree": 3, "disagree": 0}, "on_each_pair's_order": {"agree": 2, "disagree": 0, "too_close_to_tell": 1}, "mean_difference": -0.0433, "mean_absolute_difference_as_percent_of_the_mean_size": 6.3, "mean_absolute_difference_in_changes_between_members_as_percent_of_their_mean_size": 7.7}}}, {"quantity": "the Zr 3d shift of the defect's own Zr, or else of the one whose bonds it changes most, or if our count of bonds finds none, of the one within 5.5 Å that has the largest initial-state shift, against its own site in the perfect crystal (or, if it's on none, the mean of the sites), in eV", "methods_and_checks": ["Each is a ΔSCF shift in VASP, with a whole core hole, on r²SCAN's structure in a cell of 144 sites, and is positive for a higher binding energy. A small v is a vacancy. This method missed its lab check: r²SCAN's shifts of hosts' atoms were a mean 56% off those measured for the same bonds at surfaces, at interfaces and in films, mostly too large at charged defects and too small at neutral ones, and its shifts of guests were 89% off. That of Si–H in silicon had the wrong sign, and no metal's line was checked."], "members": [{"member": "Cl_O–v_Zr(-1)", "note": "The Zr is on or near a site of its own, 2.3 Å from the nearest part of the defect, and has 6 O at 1.94 to 2.26 Å and 1 Cl at 2.94 Å. The empty site of O is of kind 2 of 2, which has 3 Zr at 2.05 to 2.16 Å in the perfect crystal. Another Zr's initial-state shift in r²SCAN is the other way, +0.19 eV against this one's -0.23.", "r²SCAN": -0.27, "HSE06": -0.26, "PBEsol": -0.28}, {"member": "Cl_O–v_Zr(-3)", "note": "The Zr is on or near a site of its own, 2.6 Å from the nearest part of the defect, and has 6 O at 2.06 to 2.26 Å and 1 Cl at 2.59 Å. The site of O that holds Cl is of kind 2 of 2, which has 3 Zr at 2.05 to 2.16 Å in the perfect crystal.", "r²SCAN": -0.47, "HSE06": -0.47, "PBEsol": -0.47}, {"member": "F_O–v_Zr(-3)", "note": "The Zr is on or near a site of its own, 2.2 Å from the nearest part of the defect, and has 6 O at 2.06 to 2.25 Å and 1 F at 2.18 Å. The site of O that holds F is of kind 2 of 2, which has 3 Zr at 2.05 to 2.16 Å in the perfect crystal.", "r²SCAN": -0.34, "HSE06": -0.33, "PBEsol": -0.34}], "agreement": {"margin": 0.1, "all methods": {"on_each_member's_sign": {"agree": 3, "disagree": 0}, "on_each_pair's_order": {"agree": 2, "disagree": 0, "too_close_to_tell": 1}}, "HSE06 against r²SCAN": {"on_each_member's_sign": {"agree": 3, "disagree": 0}, "on_each_pair's_order": {"agree": 2, "disagree": 0, "too_close_to_tell": 1}, "mean_difference": 0.00667, "mean_absolute_difference_as_percent_of_the_mean_size": 1.9, "mean_absolute_difference_in_changes_between_members_as_percent_of_their_mean_size": 5.0}, "PBEsol against r²SCAN": {"on_each_member's_sign": {"agree": 3, "disagree": 0}, "on_each_pair's_order": {"agree": 2, "disagree": 0, "too_close_to_tell": 1}, "mean_difference": -0.00333, "mean_absolute_difference_as_percent_of_the_mean_size": 0.9, "mean_absolute_difference_in_changes_between_members_as_percent_of_their_mean_size": 5.0}}}]}